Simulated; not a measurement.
{"subject": "Diffusion of O as an interstitial along the coincidence interface of NiAl(110) with two sheets of graphene", "series": ["Interstitials diffusing along the coincidence interface of NiAl(110) with two sheets of graphene, in which the moving element changes", "Diffusion of O as an interstitial along interfaces of NiAl (CsCl type), in which the liner or cap changes"], "method": "Plane-wave PAW r²SCAN+rVV10, at a cutoff of 540 eV, with no spin–orbit coupling, zero-point energy, tunnelling or entropy. The periodic cell has 188 sites and one defect, 8.6 Å from its images. Its size is fixed, as are the atoms at its second interface, 13.7 Å away through the NiAl and 7.0 Å on the other side. The sheets were kept from sliding as a whole. The perfect crystal's cell has 128 sites, and meshes that are about as dense. A learned potential proposed the defect's forms and the hops between them, some of several atoms at once, from 4.5 Å into the NiAl, where heights are negative, to 1.0 Å beyond the interface. The guest wasn't tried on the sites of the C or inside that, where it may lie lower. An optimiser of ours then relaxed on r²SCAN+rVV10's forces the forms that might be lowest, and the forms and saddles of the lowest routes, aiming at 0.03 eV/Å, on 5 k-points and with a Gaussian smearing of 0.25 eV. Those runs had no spin. Hops in which atoms pass from site to site in a ring round the cell, or that take an antisite about half its width from the rest of the defect, were left out. Each relaxed hop was traced from end to end, in steps that move no atom by more than about 1 Å, so a short one may have no points but its ends and its top. No frequencies were calculated. Each energy is a single point on 29 k-points, with a search for lower electronic states, extrapolated from a smearing of 0.15 eV. There the program solves a few k-points and interpolates to the rest, and the search's trials take a coarser mesh. The other methods are such single points on r²SCAN+rVV10's deciding structures, on 29 k-points, scaled to their own volume of NiAl: rev-vdW-DF2 (510 eV, lengths × 1.0083) and RPBE+D4 (510 eV, lengths × 0.9979). Lengths, charges and moments are r²SCAN+rVV10's. A route is a chain of hops that carries O on without end, at least partly along the named direction, and its migration barrier is its highest point over that defect's lowest form. Each migration barrier counts from the lowest state in its own cell, so where the interface binds the mover it can have a higher one than the crystal and still carry more.", "known_errors": "In random cases without a gap, a second search, twice as hard and on another potential, changed the easiest direction's value by 0.03 eV on average (2% of the mean value), and by over 0.1 eV in 4 of 32, and the other direction's by 0.02 eV on average (1% of the mean value), and by over 0.1 eV in 3 of 32. In tests, mostly of metals' grain boundaries, a new search in a cell of about twice the area changed the easiest direction's value by 0.15 eV on average (8% of the mean value), and by over 0.1 eV in 7 of 12, and the other direction's by 0.13 eV on average (6% of the mean value), and by over 0.1 eV in 3 of 11. One ordered boundary or interface at 0 K isn't a real one, which is more disordered and has many routes.", "lab_check": "This sort missed its lab check, of activation energies along wires' interfaces. Differences between liners or caps were off by 0.39 eV, or 128% of their measured size. Real liners and caps are often amorphous, and ours are crystals.", "clean_interface": {"method": "r²SCAN+rVV10", "surface_cells_of_wire_and_partner": [9, 20], "angle_between_their_shortest_lattice_vectors_deg": 30.0, "wire_strain_percent": 0, "partner_principal_strains_percent": [0.8, -1.2], "wire_thickness_A": 13.7, "partner_thickness_A": 7.0, "wire_atoms_in_a_full_layer": 18, "wire_atoms_added_at_the_interface": 0, "wires_outer_layers": [{"atoms": 18, "spacing_from_the_partners_first_layer_A": 3.64}], "pairs_across_the_interface": {"Al-C": {"shortest_A": 3.58}, "Ni-C": {"shortest_A": 3.73}}, "work_of_separation_J_m2": 0.39, "work_of_parting_one_layer_within_the_wire_J_m2": 4.08, "found_by": "learned potentials' searches over translations and the number of the wire's formula units, with the lowest forms relaxed in r²SCAN+rVV10. The orientation and termination were chosen, and the interface was kept sharp."}, "in_the_perfect_crystal": [{"defect": "O as an interstitial", "searched": {"PET-MAD": {"starts": 19, "forms": 1, "paths": 5}, "r²SCAN+rVV10": {"forms": 2, "paths": 1, "further_tops_looked_at": 1}}, "forms": [{"form": "A", "O": {"neighbours_A": {"Al": [1.77, 1.77], "Ni": [1.91, 1.91]}, "next_atom_beyond_those_A": 2.6, "Voronoi_volume_A3": 8.3, "Bader_charge_e": -1.6}, "over_the_lowest_form_eV": {"r²SCAN+rVV10": 0.0}}, {"form": "B", "O": {"neighbours_A": {"Al": [1.73, 1.73], "Ni": [2.13, 2.14, 2.21, 2.21]}, "next_atom_beyond_those_A": 3.18, "Voronoi_volume_A3": 8.1, "Bader_charge_e": -1.6}, "over_the_lowest_form_eV": {"r²SCAN+rVV10": 0.06}}], "main_hops": [{"hop": 1, "between_forms": ["B", "B"], "atoms_that_move_A": [["O", 2.01]], "O_at_the_top": {"neighbours_A": {"Al": [1.73, 1.73], "Ni": [2.13, 2.14, 2.21, 2.21]}, "next_atom_beyond_those_A": 3.18, "Voronoi_volume_A3": 8.1, "Bader_charge_e": -1.6}, "top": "Its higher end, as no barrier was found between the two.", "top_over_its_two_ends_eV": {"r²SCAN+rVV10": [0.0, 0.0]}, "top_over_the_lowest_form_eV": {"r²SCAN+rVV10": 0.06}}], "lowest_route_in_any_direction": {"hops_in_a_repeat": 2, "repeat_A": 2.86, "highest_hop": 1, "migration_barrier_eV": {"r²SCAN+rVV10": 0.06, "rev-vdW-DF2": 0.12, "RPBE+D4": 0.07}}}], "at_the_interface": [{"defect": "O as an interstitial", "searched": {"PET-MAD": {"starts": 186, "forms": 49, "paths": 354}, "r²SCAN+rVV10": {"forms": 17, "paths": 14, "further_tops_looked_at": 23}}, "forms": [{"form": "A", "O": {"height_A": -0.8, "neighbours_A": {"Al": [1.79, 1.8], "Ni": [1.95]}, "next_atom_beyond_those_A": 2.91, "Voronoi_volume_A3": 13.1, "Bader_charge_e": -1.58}, "over_the_lowest_form_eV": {"r²SCAN+rVV10": 0.0}}, {"form": "B", "O": {"height_A": -0.81, "neighbours_A": {"Al": [1.8, 1.8], "Ni": [1.95]}, "next_atom_beyond_those_A": 2.85, "Voronoi_volume_A3": 13.3, "Bader_charge_e": -1.58}, "over_the_lowest_form_eV": {"r²SCAN+rVV10": 0.0}}, {"form": "C", "O": {"height_A": -0.8, "neighbours_A": {"Al": [1.8, 1.8], "Ni": [1.94]}, "next_atom_beyond_those_A": 2.83, "Voronoi_volume_A3": 13.2, "Bader_charge_e": -1.58}, "over_the_lowest_form_eV": {"r²SCAN+rVV10": 0.01}}, {"form": "D", "O": {"height_A": -0.81, "neighbours_A": {"Al": [1.79, 1.79], "Ni": [1.95]}, "next_atom_beyond_those_A": 2.8, "Voronoi_volume_A3": 13.3, "Bader_charge_e": -1.58}, "over_the_lowest_form_eV": {"r²SCAN+rVV10": 0.01}}, {"form": "E", "O": {"height_A": -0.81, "neighbours_A": {"Al": [1.8, 1.8], "Ni": [1.95]}, "next_atom_beyond_those_A": 2.73, "Voronoi_volume_A3": 13.4, "Bader_charge_e": -1.58}, "over_the_lowest_form_eV": {"r²SCAN+rVV10": 0.01}}, {"form": "F", "O": {"height_A": -0.81, "neighbours_A": {"Al": [1.8, 1.8], "Ni": [1.95]}, "next_atom_beyond_those_A": 2.73, "Voronoi_volume_A3": 13.4, "Bader_charge_e": -1.58}, "over_the_lowest_form_eV": {"r²SCAN+rVV10": 0.02}}, {"form": "G", "O": {"height_A": -1.11, "neighbours_A": {"Ni": [1.95, 1.95], "Al": [1.96, 1.96]}, "next_atom_beyond_those_A": 2.75, "Voronoi_volume_A3": 12.4, "Bader_charge_e": -1.5}, "over_the_lowest_form_eV": {"r²SCAN+rVV10": 0.55}}, {"form": "H", "O": {"height_A": -1.11, "neighbours_A": {"Ni": [1.95, 1.95], "Al": [1.96, 1.96]}, "next_atom_beyond_those_A": 2.75, "Voronoi_volume_A3": 12.5, "Bader_charge_e": -1.5}, "over_the_lowest_form_eV": {"r²SCAN+rVV10": 0.55}}, {"form": "I", "O": {"height_A": -0.77, "neighbours_A": {"Al": [1.75], "Ni": [1.93, 1.93]}, "next_atom_beyond_those_A": 2.75, "Voronoi_volume_A3": 13.5, "Bader_charge_e": -1.34}, "over_the_lowest_form_eV": {"r²SCAN+rVV10": 0.6}}, {"form": "J", "O": {"height_A": -0.77, "neighbours_A": {"Al": [1.75], "Ni": [1.93, 1.93]}, "next_atom_beyond_those_A": 2.69, "Voronoi_volume_A3": 13.6, "Bader_charge_e": -1.34}, "over_the_lowest_form_eV": {"r²SCAN+rVV10": 0.6}}, {"form": "K", "O": {"height_A": -0.77, "neighbours_A": {"Al": [1.75], "Ni": [1.93, 1.93]}, "next_atom_beyond_those_A": 2.68, "Voronoi_volume_A3": 13.6, "Bader_charge_e": -1.34}, "over_the_lowest_form_eV": {"r²SCAN+rVV10": 0.61}}, {"form": "L", "O": {"height_A": -0.77, "neighbours_A": {"Al": [1.75], "Ni": [1.93, 1.93]}, "next_atom_beyond_those_A": 2.76, "Voronoi_volume_A3": 13.5, "Bader_charge_e": -1.34}, "over_the_lowest_form_eV": {"r²SCAN+rVV10": 0.61}}], "main_hops": [{"hop": 1, "between_forms": ["L", "G"], "atoms_that_move_A": [["O", 0.81]], "O_at_the_top": {"height_A": -0.92, "neighbours_A": {"Al": [1.77], "Ni": [1.93, 1.94]}, "next_atom_beyond_those_A": 2.77, "Voronoi_volume_A3": 13.3, "Bader_charge_e": -1.36}, "top_over_its_two_ends_eV": {"r²SCAN+rVV10": [0.0, 0.07]}, "top_over_the_lowest_form_eV": {"r²SCAN+rVV10": 0.61}}, {"hop": 2, "between_forms": ["H", "B"], "atoms_that_move_A": [["O", 2.06]], "O_at_the_top": {"height_A": -0.7, "neighbours_A": {"Al": [1.73], "Ni": [1.83]}, "next_atom_beyond_those_A": 2.54, "Voronoi_volume_A3": 14.0, "Bader_charge_e": -1.37}, "top_over_its_two_ends_eV": {"r²SCAN+rVV10": [0.41, 0.95]}, "top_over_the_lowest_form_eV": {"r²SCAN+rVV10": 0.96}}, {"hop": 3, "between_forms": ["L", "F"], "atoms_that_move_A": [["O", 1.6]], "O_at_the_top": {"height_A": -0.7, "neighbours_A": {"Al": [1.73], "Ni": [1.83]}, "next_atom_beyond_those_A": 2.55, "Voronoi_volume_A3": 14.1, "Bader_charge_e": -1.37}, "top_over_its_two_ends_eV": {"r²SCAN+rVV10": [0.35, 0.94]}, "top_over_the_lowest_form_eV": {"r²SCAN+rVV10": 0.96}}, {"hop": 4, "between_forms": ["I", "E"], "atoms_that_move_A": [["O", 1.6]], "O_at_the_top": {"height_A": -0.7, "neighbours_A": {"Al": [1.73], "Ni": [1.84]}, "next_atom_beyond_those_A": 2.55, "Voronoi_volume_A3": 14.2, "Bader_charge_e": -1.37}, "top_over_its_two_ends_eV": {"r²SCAN+rVV10": [0.36, 0.95]}, "top_over_the_lowest_form_eV": {"r²SCAN+rVV10": 0.96}}, {"hop": 5, "between_forms": ["K", "C"], "atoms_that_move_A": [["O", 1.6]], "O_at_the_top": {"height_A": -0.7, "neighbours_A": {"Al": [1.73], "Ni": [1.83]}, "next_atom_beyond_those_A": 2.54, "Voronoi_volume_A3": 14.2, "Bader_charge_e": -1.37}, "top_over_its_two_ends_eV": {"r²SCAN+rVV10": [0.35, 0.95]}, "top_over_the_lowest_form_eV": {"r²SCAN+rVV10": 0.96}}, {"hop": 6, "between_forms": ["G", "D"], "atoms_that_move_A": [["O", 2.07]], "O_at_the_top": {"height_A": -0.7, "neighbours_A": {"Al": [1.73], "Ni": [1.83]}, "next_atom_beyond_those_A": 2.54, "Voronoi_volume_A3": 14.3, "Bader_charge_e": -1.37}, "top_over_its_two_ends_eV": {"r²SCAN+rVV10": [0.42, 0.95]}, "top_over_the_lowest_form_eV": {"r²SCAN+rVV10": 0.96}}, {"hop": 7, "between_forms": ["I", "F"], "atoms_that_move_A": [["O", 1.6]], "O_at_the_top": {"height_A": -0.7, "neighbours_A": {"Al": [1.73], "Ni": [1.83]}, "next_atom_beyond_those_A": 2.55, "Voronoi_volume_A3": 14.3, "Bader_charge_e": -1.37}, "top_over_its_two_ends_eV": {"r²SCAN+rVV10": [0.37, 0.95]}, "top_over_the_lowest_form_eV": {"r²SCAN+rVV10": 0.96}}, {"hop": 8, "between_forms": ["C", "J"], "atoms_that_move_A": [["O", 1.6]], "O_at_the_top": {"height_A": -0.7, "neighbours_A": {"Al": [1.73], "Ni": [1.84]}, "next_atom_beyond_those_A": 2.54, "Voronoi_volume_A3": 14.3, "Bader_charge_e": -1.37}, "top_over_its_two_ends_eV": {"r²SCAN+rVV10": [0.96, 0.36]}, "top_over_the_lowest_form_eV": {"r²SCAN+rVV10": 0.97}}], "lowest_route_along_[001]": {"hops_in_a_repeat": 10, "repeat_A": {"[001]": 8.57, "[1-10]": 0.0}, "highest_hop": 8, "migration_barrier_eV": {"r²SCAN+rVV10": 0.97, "rev-vdW-DF2": 0.9, "RPBE+D4": 0.9}}, "lowest_route_along_[1-10]": {"hops_in_a_repeat": 11, "repeat_A": {"[001]": 0.0, "[1-10]": 12.12}, "highest_hop": 6, "migration_barrier_eV": {"r²SCAN+rVV10": 0.96, "rev-vdW-DF2": 0.9, "RPBE+D4": 0.9}}}], "result": {"in the perfect crystal": {"migration_barrier_eV": {"r²SCAN+rVV10": 0.06, "rev-vdW-DF2": 0.12, "RPBE+D4": 0.07}}, "along [001]": {"migration_barrier_eV": {"r²SCAN+rVV10": 0.97, "rev-vdW-DF2": 0.9, "RPBE+D4": 0.9}}, "along [1-10]": {"migration_barrier_eV": {"r²SCAN+rVV10": 0.96, "rev-vdW-DF2": 0.9, "RPBE+D4": 0.9}}, "segregation_energy_eV_negative_if_bound": {"r²SCAN+rVV10": -2.63, "rev-vdW-DF2": -2.29, "RPBE+D4": -2.65}, "easiest_top_over_the_lowest_state_in_the_perfect_crystal_eV": {"r²SCAN+rVV10": -1.66, "rev-vdW-DF2": -1.39, "RPBE+D4": -1.75}, "easiest_direction_less_the_perfect_crystal_eV": {"r²SCAN+rVV10": 0.9, "rev-vdW-DF2": 0.78, "RPBE+D4": 0.83}, "agreement": "The methods agree on the sign. In r²SCAN+rVV10, rev-vdW-DF2 and RPBE+D4 the migration barrier is higher along the interface. They span 0.12 eV, or 13% of the largest.", "with_the_segregation_energy_counted": {"about": "That difference plus the segregation energy is the change in the activation energy of the flux that this defect carries, while it's dilute and in equilibrium with the perfect crystal. A strongly bound one soon fills its sites, and then gains less. Another defect may carry more.", "easiest_direction_less_the_perfect_crystal_eV": {"r²SCAN+rVV10": -1.73, "rev-vdW-DF2": -1.51, "RPBE+D4": -1.82}, "agreement": "The methods agree on the sign. In r²SCAN+rVV10, rev-vdW-DF2 and RPBE+D4 that flux has a lower activation energy along the interface. They span 0.31 eV, or 17% of the largest."}, "log10_rates": {"about": "The common logarithm of (kT/h) exp(−E/kT), per second, with that migration barrier as E. The prefactor is assumed, and entropies and correlation are left out, so it may be off by a few powers of ten. It's for a defect that is already there.", "at_100_C": {"easiest direction": {"r²SCAN+rVV10": -0.1, "rev-vdW-DF2": 0.7, "RPBE+D4": 0.7, "spread": 0.8}, "perfect crystal": {"r²SCAN+rVV10": 12.1, "rev-vdW-DF2": 11.3, "RPBE+D4": 11.9, "spread": 0.8}}, "at_400_C": {"easiest direction": {"r²SCAN+rVV10": 6.0, "rev-vdW-DF2": 6.4, "RPBE+D4": 6.4, "spread": 0.4}, "perfect crystal": {"r²SCAN+rVV10": 12.7, "rev-vdW-DF2": 12.2, "RPBE+D4": 12.6, "spread": 0.5}}}}, "structures": {"of": "O as an interstitial, at the interface, relaxed in r²SCAN+rVV10", "cell_A": [[8.5725, 0.0, 0.0], [0.0, 12.1234, 0.0], [-4.1205, 0.0, 20.717]], "interface_at_z_A": 10.36, "symbols": "Ni Al Ni Al Ni Al Ni Al Ni Al Ni Al Ni Al Ni Al Ni Al C C C C C C C C C C C C C C C C C C C C C C C C C C C C C C C C C C C C C C C C Ni Al Ni Al Ni Al Ni Al Ni Al Ni Al Ni Al Ni Al Ni Al Ni Al Ni Al Ni Al Ni Al Ni Al Ni Al Ni Al Ni Al Ni Al Ni Al Ni Al Ni Al Ni Al Ni Al Ni Al Ni Al Ni Al Ni Al Ni Al Ni Al Ni Al Ni Al Ni Al Ni Al Ni Al Ni Al Ni Al Ni Al Ni Al Ni Al Ni Al Ni Al Ni Al Ni Al Ni Al Ni Al C C C C C C C C C C C C C C C C C C C C C C C C C C C C C C C C C C C C C C C C O", "lowest_form_A": [[2.26, 12.11, 19.26], [3.7, 2.01, 19.08], [2.27, 4.03, 19.25], [3.7, 6.05, 19.07], [2.27, 8.07, 19.25], [3.7, 10.09, 19.08], [-3.45, 12.11, 19.26], [-2.02, 2.01, 19.08], [-3.45, 4.03, 19.26], [-2.02, 6.05, 19.07], [-3.45, 8.07, 19.26], [-2.02, 10.09, 19.08], [-0.59, 12.11, 19.25], [0.84, 2.01, 19.08], [-0.59, 4.03, 19.25], [0.84, 6.05, 19.08], [-0.59, 8.07, 19.25], [0.84, 10.09, 19.08], [-0.82, 1.2, 15.52], [-0.1, 2.41, 15.52], [-0.82, 3.62, 15.52], [-0.1, 4.84, 15.52], [-0.82, 6.05, 15.52], [-0.1, 7.26, 15.52], [-0.82, 8.47, 15.52], [-0.1, 9.69, 15.52], [-0.82, 10.9, 15.52], [-0.1, 12.11, 15.52], [1.33, 2.41, 15.52], [2.04, 3.62, 15.52], [1.33, 4.84, 15.52], [2.04, 6.05, 15.52], [1.33, 7.26, 15.52], [2.04, 8.47, 15.52], [1.33, 9.69, 15.52], [2.04, 10.9, 15.52], [1.33, 12.11, 15.52], [2.04, 1.2, 15.52], [3.47, 1.2, 15.52], [4.19, 2.41, 15.52], [3.47, 3.62, 15.52], [4.19, 4.84, 15.52], [3.47, 6.05, 15.52], [4.19, 7.26, 15.52], [3.47, 8.47, 15.52], [4.19, 9.69, 15.52], [3.47, 10.9, 15.52], [4.19, 12.11, 15.52], [-2.96, 2.41, 15.52], [-2.24, 3.62, 15.52], [-2.96, 4.84, 15.52], [-2.24, 6.05, 15.52], [-2.96, 7.26, 15.52], [-2.24, 8.47, 15.52], [-2.96, 9.68, 15.52], [-2.24, 10.9, 15.52], [-2.96, 12.11, 15.52], [-2.24, 1.2, 15.52], [6.39, 2.01, 0.47], [7.82, 4.03, 0.45], [6.39, 6.05, 0.47], [7.82, 8.07, 0.45], [6.39, 10.09, 0.47], [7.81, 12.11, 0.45], [0.67, 2.01, 0.47], [2.1, 4.03, 0.45], [0.67, 6.05, 0.47], [2.1, 8.07, 0.45], [0.67, 10.09, 0.47], [2.1, 12.11, 0.45], [3.53, 2.01, 0.47], [4.96, 4.03, 0.45], [3.53, 6.05, 0.47], [4.96, 8.07, 0.45], [3.53, 10.09, 0.47], [4.96, 12.11, 0.45], [6.39, 4.04, 2.46], [7.82, 6.05, 2.48], [6.39, 8.06, 2.46], [7.81, 10.09, 2.48], [6.39, 12.11, 2.47], [7.81, 2.0, 2.48], [0.67, 4.02, 2.46], [2.1, 6.05, 2.48], [0.67, 8.07, 2.47], [2.1, 10.09, 2.48], [0.67, 12.11, 2.46], [2.1, 2.0, 2.48], [3.53, 4.02, 2.46], [4.95, 6.05, 2.48], [3.53, 8.07, 2.47], [4.96, 10.09, 2.48], [3.53, 12.11, 2.46], [4.96, 2.01, 2.48], [6.39, 6.03, 4.49], [-0.75, 8.06, 4.49], [6.39, 10.07, 4.52], [-0.76, 12.1, 4.5], [6.39, 1.99, 4.51], [-0.76, 4.02, 4.48], [0.68, 6.04, 4.51], [2.1, 8.07, 4.51], [0.66, 10.08, 4.5], [2.1, 12.1, 4.48], [0.67, 2.0, 4.5], [2.1, 4.03, 4.49], [3.53, 6.04, 4.51], [4.95, 8.06, 4.49], [3.54, 10.08, 4.5], [4.96, 12.1, 4.5], [3.53, 2.0, 4.5], [4.96, 4.02, 4.48], [6.39, 8.04, 6.47], [-0.76, 10.09, 6.53], [6.39, 12.08, 6.55], [-0.76, 2.0, 6.52], [6.39, 4.0, 6.48], [-0.76, 6.04, 6.51], [0.66, 8.08, 6.54], [2.1, 10.09, 6.49], [0.69, 12.11, 6.5], [2.1, 2.01, 6.51], [0.68, 4.03, 6.49], [2.1, 6.06, 6.52], [3.54, 8.08, 6.54], [4.96, 10.09, 6.53], [3.51, 12.11, 6.5], [4.96, 2.0, 6.52], [3.53, 4.03, 6.5], [4.96, 6.04, 6.51], [6.39, 10.23, 8.47], [-0.72, 12.16, 8.61], [6.39, 2.02, 8.44], [-0.74, 4.01, 8.62], [6.39, 5.95, 8.39], [-0.74, 8.04, 8.66], [0.72, 10.11, 8.41], [2.1, 12.14, 8.64], [0.69, 2.03, 8.43], [2.1, 4.04, 8.62], [0.67, 6.05, 8.44], [2.1, 8.07, 8.66], [3.48, 10.11, 8.41], [4.92, 12.16, 8.61], [3.51, 2.03, 8.43], [4.95, 4.01, 8.62], [3.53, 6.05, 8.44], [4.93, 8.04, 8.67], [-0.89, 1.2, 12.18], [0.53, 1.2, 12.18], [-0.89, 3.62, 12.17], [0.53, 3.62, 12.17], [-0.89, 6.05, 12.21], [0.53, 6.05, 12.2], [-0.89, 8.47, 12.25], [0.53, 8.47, 12.23], [-0.89, 10.89, 12.22], [0.53, 10.9, 12.21], [1.25, 2.41, 12.17], [2.68, 2.41, 12.17], [1.25, 4.83, 12.18], [2.68, 4.83, 12.18], [1.25, 7.26, 12.21], [2.68, 7.26, 12.21], [1.25, 9.68, 12.22], [2.68, 9.68, 12.22], [1.25, 12.11, 12.19], [2.68, 12.11, 12.18], [3.4, 1.2, 12.18], [4.82, 1.2, 12.18], [3.4, 3.62, 12.17], [4.82, 3.62, 12.17], [3.4, 6.05, 12.2], [4.82, 6.05, 12.2], [3.4, 8.47, 12.22], [4.82, 8.47, 12.24], [3.4, 10.9, 12.2], [4.82, 10.89, 12.21], [5.54, 2.41, 12.17], [-1.61, 2.41, 12.17], [5.54, 4.83, 12.19], [-1.61, 4.83, 12.19], [5.54, 7.26, 12.23], [-1.61, 7.26, 12.24], [5.54, 9.68, 12.24], [-1.61, 9.68, 12.24], [5.54, 12.11, 12.19], [-1.61, 12.11, 12.2], [6.39, 8.62, 9.55]], "top_of_the_easiest_route_A": [[2.26, 12.11, 19.26], [3.7, 2.01, 19.08], [2.27, 4.03, 19.25], [3.7, 6.05, 19.07], [2.27, 8.07, 19.25], [3.7, 10.09, 19.08], [-3.45, 12.11, 19.26], [-2.02, 2.01, 19.08], [-3.45, 4.03, 19.26], [-2.02, 6.05, 19.07], [-3.45, 8.07, 19.26], [-2.02, 10.09, 19.08], [-0.59, 12.11, 19.25], [0.84, 2.01, 19.08], [-0.59, 4.03, 19.25], [0.84, 6.05, 19.08], [-0.59, 8.07, 19.25], [0.84, 10.09, 19.08], [-0.82, 1.2, 15.52], [-0.1, 2.41, 15.52], [-0.82, 3.62, 15.52], [-0.1, 4.84, 15.52], [-0.82, 6.05, 15.52], [-0.1, 7.26, 15.52], [-0.82, 8.47, 15.52], [-0.1, 9.69, 15.52], [-0.82, 10.9, 15.52], [-0.1, 12.11, 15.52], [1.33, 2.41, 15.52], [2.04, 3.62, 15.52], [1.33, 4.84, 15.52], [2.04, 6.05, 15.52], [1.33, 7.26, 15.52], [2.04, 8.47, 15.52], [1.33, 9.69, 15.52], [2.04, 10.9, 15.52], [1.33, 12.11, 15.52], [2.04, 1.2, 15.52], [3.47, 1.2, 15.52], [4.19, 2.41, 15.52], [3.47, 3.62, 15.52], [4.19, 4.84, 15.52], [3.47, 6.05, 15.52], [4.19, 7.26, 15.52], [3.47, 8.47, 15.52], [4.19, 9.69, 15.52], [3.47, 10.9, 15.52], [4.19, 12.11, 15.52], [-2.96, 2.41, 15.52], [-2.24, 3.62, 15.52], [-2.96, 4.84, 15.52], [-2.24, 6.05, 15.52], [-2.96, 7.26, 15.52], [-2.24, 8.47, 15.52], [-2.96, 9.68, 15.52], [-2.24, 10.9, 15.52], [-2.96, 12.11, 15.52], [-2.24, 1.2, 15.52], [6.39, 2.01, 0.47], [7.82, 4.03, 0.45], [6.38, 6.05, 0.47], [7.81, 8.07, 0.45], [6.39, 10.09, 0.47], [7.82, 12.11, 0.45], [0.67, 2.01, 0.47], [2.1, 4.03, 0.45], [0.67, 6.05, 0.47], [2.1, 8.07, 0.45], [0.67, 10.09, 0.47], [2.1, 12.11, 0.45], [3.53, 2.01, 0.48], [4.96, 4.03, 0.45], [3.53, 6.05, 0.47], [4.96, 8.07, 0.45], [3.53, 10.09, 0.47], [4.96, 12.11, 0.45], [6.38, 4.03, 2.46], [7.82, 6.05, 2.48], [6.38, 8.06, 2.46], [7.81, 10.09, 2.48], [6.39, 12.11, 2.47], [7.82, 2.01, 2.48], [0.68, 4.03, 2.47], [2.1, 6.05, 2.48], [0.67, 8.07, 2.46], [2.1, 10.09, 2.47], [0.67, 12.11, 2.47], [2.1, 2.01, 2.48], [3.53, 4.03, 2.46], [4.95, 6.05, 2.48], [3.53, 8.08, 2.46], [4.96, 10.09, 2.48], [3.53, 12.11, 2.46], [4.96, 2.01, 2.48], [6.39, 6.05, 4.5], [-0.76, 8.07, 4.48], [6.39, 10.09, 4.51], [-0.76, 12.11, 4.51], [6.39, 2.01, 4.5], [-0.76, 4.03, 4.49], [0.67, 6.04, 4.5], [2.1, 8.06, 4.48], [0.67, 10.09, 4.49], [2.1, 12.11, 4.49], [0.67, 2.01, 4.53], [2.1, 4.02, 4.5], [3.53, 6.04, 4.53], [4.96, 8.06, 4.49], [3.53, 10.08, 4.49], [4.96, 12.11, 4.5], [3.52, 2.0, 4.5], [4.95, 4.03, 4.49], [6.41, 8.08, 6.5], [-0.74, 10.1, 6.5], [6.36, 12.12, 6.55], [-0.78, 2.01, 6.54], [6.38, 4.03, 6.5], [-0.76, 6.05, 6.51], [0.67, 8.07, 6.49], [2.09, 10.09, 6.48], [0.68, 12.13, 6.51], [2.11, 2.02, 6.54], [0.65, 4.02, 6.51], [2.09, 6.04, 6.52], [3.51, 8.07, 6.5], [4.96, 10.06, 6.51], [3.54, 12.09, 6.51], [4.96, 2.01, 6.48], [3.53, 4.02, 6.53], [4.96, 6.07, 6.52], [6.46, 10.05, 8.42], [-0.74, 12.11, 8.62], [6.33, 2.04, 8.45], [-0.77, 4.03, 8.63], [6.42, 6.09, 8.43], [-0.73, 8.07, 8.63], [0.69, 10.1, 8.43], [2.13, 12.12, 8.61], [0.65, 2.0, 8.44], [2.07, 4.07, 8.6], [0.65, 6.06, 8.43], [2.08, 8.06, 8.62], [3.46, 10.05, 8.38], [4.99, 11.9, 8.64], [3.6, 2.19, 8.45], [4.99, 4.16, 8.6], [3.52, 6.08, 8.43], [4.96, 8.09, 8.6], [-0.89, 1.2, 12.24], [0.53, 1.2, 12.23], [-0.89, 3.62, 12.2], [0.53, 3.62, 12.2], [-0.89, 6.05, 12.17], [0.53, 6.05, 12.17], [-0.89, 8.47, 12.17], [0.53, 8.47, 12.17], [-0.89, 10.9, 12.21], [0.53, 10.9, 12.21], [1.25, 2.41, 12.23], [2.68, 2.41, 12.24], [1.25, 4.84, 12.18], [2.68, 4.84, 12.18], [1.25, 7.26, 12.16], [2.68, 7.26, 12.16], [1.25, 9.69, 12.19], [2.68, 9.69, 12.19], [1.25, 12.11, 12.23], [2.68, 12.11, 12.25], [3.4, 1.2, 12.28], [4.82, 1.2, 12.29], [3.4, 3.62, 12.21], [4.82, 3.62, 12.21], [3.4, 6.05, 12.16], [4.82, 6.05, 12.17], [3.4, 8.48, 12.17], [4.82, 8.48, 12.17], [3.4, 10.9, 12.22], [4.82, 10.9, 12.23], [5.54, 2.41, 12.25], [-1.61, 2.41, 12.23], [5.54, 4.84, 12.18], [-1.61, 4.84, 12.18], [5.54, 7.26, 12.16], [-1.61, 7.26, 12.16], [5.54, 9.69, 12.2], [-1.61, 9.69, 12.19], [5.54, 12.11, 12.26], [-1.61, 12.11, 12.24], [4.34, 1.02, 9.66]]}, "run_times": ["r²SCAN+rVV10 stresses of the perfect crystal, for its lattice, in the DFT code (2 atoms): 11 s on 16 vCPUs (AMD EPYC).", "search for forms and paths on the learned potential PET-MAD (189 atoms): 6,099 s on 16 vCPUs (Intel Xeon).", "r²SCAN+rVV10 relaxations of forms, paths and saddles in the DFT code, 44 runs (129 to 189 atoms): 164 to 1,601 s each on 8 vCPUs (AMD EPYC, Intel Xeon).", "search for forms and paths on the learned potential PET-MAD, 10 runs (129 to 189 atoms): 3 to 1,119 s each on 8 vCPUs (AMD EPYC, Intel Xeon).", "r²SCAN+rVV10 single point, with a search for lower electronic states, in the DFT code, 14 runs (189 atoms): 724 to 2,384 s each on 16 vCPUs (AMD EPYC, Intel Xeon, Intel Xeon 6975P-C, Intel Xeon Platinum 8488C).", "r²SCAN+rVV10 single point, with a search for lower electronic states, in the DFT code, 10 runs (128 to 189 atoms): 39 to 55 s each on one H100.", "rev-vdW-DF2 stresses of the perfect crystal, for its lattice, in the DFT code (2 atoms): 11 s on 16 vCPUs (AMD EPYC).", "rev-vdW-DF2 single point, with a search for lower electronic states, in the DFT code, 10 runs (128 to 189 atoms): 22 to 30 s each on one H100.", "RPBE+D4 stresses of the perfect crystal, for its lattice, in the DFT code (2 atoms): 8 s on 16 vCPUs (AMD EPYC).", "RPBE+D4 single point, with a search for lower electronic states, in the DFT code, 10 runs (128 to 189 atoms): 20 to 39 s each on one H100."]}